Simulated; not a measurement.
{"material": "F-43m GaSb(110) on C2/m As₂Te₃(201)", "family": "junctions of semiconductors and insulators", "design": {"substrate": "As2Te3", "film": "GaSb", "fit": 1}, "method": "One abrupt interface between two stoichiometric slabs in vacuum, at 0 K, with the film strained to the substrate. Indices are on the axes of each space group's standard setting. Each crystal was relaxed beforehand in r²SCAN+rVV10 in VASP. The learned potential PET-MAD ranked its faces and endings, and with D3 chose the arrangement, and but for magnetic metals and some other magnets set the film's thinning and inner displacements and each slab's far face, which DFT holds as they are. r²SCAN+rVV10 in our DFT code (PAW, 480 eV, dipole correction) relaxed up to 6 Å on each side of the interface, and the same atoms of each slab alone, for up to three pairs of endings. The values are those of the pair with the highest work of separation less the cost of its two cuts, which is the potential's less what the bare slabs gain in DFT. Band edges are those of the unstrained bulk crystals in HSE06, plus any spin–orbit shift from r²SCAN in VASP, lined up by the atoms' potentials in each slab's middle, and followed to the interface along any field there.", "check_against_measurements": {"summary": "The valence offsets were compared with published measurements on 103 pairs, whatever face was measured, and the conduction offsets on 40, many of them derived from measured gaps. They were 0.91 and 0.93 eV off (root mean square). Half of the valence offsets were within 0.38 eV, but 19 missed by over 1 eV, and the worst by 3.9 eV. Sorted afterwards, those with a face that is said to be made neutral by a partly filled plane, or with a warning of a field, did no better than predicting no change, and those with a gap of over 6 eV were about 1.2 eV off. The work and the dipole are unchecked. About a fifth of the library was added after this comparison: most of its magnets, ordered alloys and semimetals, every crystal of over 24 atoms, and those with Pr, Nd or a noble gas.", "properties": {"valence offset": {"bar": "missed, with a mean error in a change of 0.92 eV, against a bar of 0.35 and 1.76 for predicting no change", "least_change_taken_as_resolved": "0.95 eV"}, "conduction offset": {"bar": "missed, with a mean error in a change of 0.70 eV, against a bar of 0.35 and 1.42 for predicting no change", "least_change_taken_as_resolved": "0.95 eV"}}}, "known_limit": "Our DFT code often warns that a k-mesh, which is shifted off Γ, lacks the crystal's symmetry. For 107 bulk crystals with that warning, the HSE06 gaps were within 0.1 eV of VASP's. Its effect on the slabs is untested.", "warnings": ["Spin–orbit coupling may close or invert As₂Te₃'s gap, which these edges don't allow for, so they may be out by a few tenths of an eV.", "Nothing tests how far the two crystals would react in time, or whether this interface could be grown. Other faces, endings or oxygen contents can give very different values."], "caution": "Some of these results are doubtful; see the notes after them.", "substrate": {"formula": "As2Te3", "space_group": "C2/m", "lattice_lengths_A": [14.653, 4.022, 10.022], "face": "(201)", "cells_in_the_ending": 1, "outer_planes_before_relaxing": "Te, Te at 0.6 Å, AsTe at 1.3 Å, As at 1.9 Å", "on_the_relaxed_bare_face": "each element's outermost atom lies at a depth of 0.0 Å for Te and 1.4 Å for As", "hse06_gap_eV": 0.67, "r2scan_rvv10_gap_without_spin_orbit_coupling_eV": 0.57, "spin_orbit_coupling_included": true, "bare_ionisation_energy_eV": 4.98, "bare_electron_affinity_eV": 4.31}, "film": {"formula": "GaSb", "space_group": "F-43m", "lattice_lengths_A": [6.11, 6.11, 6.11], "face": "(110)", "cells_in_the_ending": 1, "outer_planes_before_relaxing": "GaSb, GaSb at 2.2 Å", "on_the_relaxed_bare_face": "each element's outermost atom lies at a depth of 0.0 Å for Sb and 0.8 Å for Ga", "note": "The lattice lengths are the unstrained crystal's, and the bare levels the strained film's.", "hse06_gap_eV": 0.61, "r2scan_rvv10_gap_without_spin_orbit_coupling_eV": 0.49, "spin_orbit_coupling_included": true, "bare_ionisation_energy_eV": 4.53, "bare_electron_affinity_eV": 3.91}, "fit": "6 cells of GaSb(110) on 3 of As₂Te₃(201), with [001] along [010], in 155.4 Å² and 252 atoms; the film is strained by −0.6% and −1.3% in the plane and +0.7% along its normal", "values": {"valence_offset_eV": 0.67, "conduction_offset_eV": 0.62, "work_of_separation_J_per_m2": 0.28, "shortest_distance_across_A": 2.84, "interface_dipole_eV": 0.22, "alignment": "a broken gap (type III), with the lower conduction edge in As₂Te₃ and the higher valence edge in GaSb"}, "standard_errors": {}, "definitions": {"valence_offset_eV": "The film's valence edge less the substrate's.", "conduction_offset_eV": "The film's conduction edge less the substrate's.", "work_of_separation_J_per_m2": "The energy to part the interface into two relaxed slabs, with the film still strained.", "shortest_distance_across_A": "The shortest distance between an atom of the substrate and one of the film.", "interface_dipole_eV": "How far joining raises the film's levels against the substrate's, from where a common vacuum level puts them."}, "search": ["the learned potential PET-MAD, with D3's dispersion, relaxed 32 placings, and has a work of separation of 0.29 J/m² for this one", "As₂Te₃ ends, before relaxing and in one cell of its face, in Te, Te at 0.6 Å, AsTe at 1.3 Å, As at 1.9 Å", "GaSb ends, before relaxing and in one cell of its face, in GaSb, GaSb at 2.2 Å"], "other_endings": [], "bonding": "shortest distance across 2.84 Å (Ga–Te, the film's atom first); contacts within 1.17 times their covalent radii and 0.7 Å of both atoms' shortest: Ga–Te 1.3 per nm² at 2.84–2.85 Å, Sb–Te 0.6 per nm² at 3.20 Å", "structure": {"cell_A": [[-12.065, 0.0, 0.0], [-6.032, -12.884, 0.0], [0.0, 0.0, 60.48]], "symbols": "Te Te As Te As As Te As Te Te Te Te As Te As As Te As Te Te Te Te As Te As As Te As Te Te Te Te As Te As As Te As Te Te Te Te As Te As As Te As Te Te Te Te As Te As As Te As Te Te Te Te As Te As As Te As Te Te Te Te As Te As As Te As Te Te Te Te As Te As As Te As Te Te Te Te As Te As As Te As Te Te Te Te As Te As As Te As Te Te Te Te As Te As As Te As Te Te Ga Sb Ga Sb Ga Sb Ga Sb Ga Sb Ga Sb Ga Sb Ga Sb Ga Sb Ga Sb Ga Sb Ga Sb Ga Sb Ga Sb Ga Sb Ga Sb Ga Sb Ga Sb Ga Sb Ga Sb Ga Sb Ga Sb Ga Sb Ga Sb Ga Sb Ga Sb Ga Sb Ga Sb Ga Sb Ga Sb Ga Sb Ga Sb Ga Sb Ga Sb Ga Sb Ga Sb Ga Sb Ga Sb Ga Sb Ga Sb Ga Sb Ga Sb Ga Sb Ga Sb Ga Sb Ga Sb Ga Sb Ga Sb Ga Sb Ga Sb Ga Sb Ga Sb Ga Sb Ga Sb Ga Sb Ga Sb Ga Sb Ga Sb Ga Sb Ga Sb Ga Sb Ga Sb Ga Sb Ga Sb Ga Sb Ga Sb", "substrate_atoms": 120, "positions_from_the_learned_potential_A": [[-14.07, -12.17, 7.31], [-12.06, -8.79, 7.86], [-12.05, -1.55, 8.61], [-14.08, -5.15, 8.56], [-12.07, -11.18, 9.15], [-14.08, -8.05, 9.75], [-2.0, -1.14, 10.35], [-12.06, -4.76, 10.35], [-14.07, -10.43, 11.04], [-12.06, -7.06, 11.63], [-2.01, -3.83, 12.95], [-12.06, -0.46, 13.6], [-14.08, -6.16, 14.19], [-12.06, -9.83, 14.34], [-12.06, -2.9, 14.87], [-12.06, -12.61, 15.45], [-12.06, -5.69, 15.98], [-14.08, -9.36, 16.13], [-2.01, -2.17, 16.72], [-14.08, -11.69, 17.37], [-12.06, -8.46, 18.63], [-14.08, -5.09, 19.28], [-12.06, -10.79, 19.87], [-12.06, -1.57, 20.02], [-14.08, -7.53, 20.56], [-12.06, -4.36, 21.13], [-14.08, -10.32, 21.66], [-2.01, -1.1, 21.81], [-12.06, -6.8, 22.4], [-2.01, -3.43, 23.05], [-12.04, -0.24, 24.31], [-11.95, -9.73, 24.97], [-12.07, -2.52, 25.61], [-14.11, -6.13, 25.51], [-12.06, -12.17, 26.25], [-14.0, -8.98, 26.81], [-2.04, -2.08, 27.4], [-12.15, -5.58, 27.27], [-14.08, -11.37, 28.15], [-12.19, -7.86, 28.6], [-10.05, -12.17, 7.31], [-8.04, -8.79, 7.86], [-8.03, -1.55, 8.61], [-10.06, -5.15, 8.56], [-8.04, -11.18, 9.15], [-10.06, -8.05, 9.75], [-10.04, -1.14, 10.35], [-8.04, -4.76, 10.35], [-10.05, -10.43, 11.04], [-8.04, -7.06, 11.63], [-10.05, -3.83, 12.95], [-8.04, -0.46, 13.6], [-10.05, -6.16, 14.19], [-8.04, -9.83, 14.34], [-8.04, -2.9, 14.87], [-8.04, -12.61, 15.45], [-8.04, -5.69, 15.98], [-10.05, -9.36, 16.13], [-10.05, -2.17, 16.72], [-10.05, -11.69, 17.37], [-8.04, -8.46, 18.63], [-10.05, -5.09, 19.28], [-8.04, -10.79, 19.87], [-8.04, -1.57, 20.02], [-10.05, -7.53, 20.56], [-8.04, -4.36, 21.13], [-10.05, -10.32, 21.66], [-10.05, -1.1, 21.81], [-8.04, -6.8, 22.4], [-10.05, -3.43, 23.05], [-8.03, -0.18, 24.34], [-8.05, -9.69, 25.0], [-8.04, -2.53, 25.55], [-10.01, -6.1, 25.73], [-8.06, -12.17, 26.24], [-10.07, -8.95, 26.93], [-10.01, -2.1, 27.38], [-8.11, -5.66, 27.61], [-9.99, -11.45, 28.1], [-8.09, -7.91, 29.0], [-6.03, -12.17, 7.31], [-16.08, -8.79, 7.86], [-4.01, -1.55, 8.61], [-6.04, -5.15, 8.56], [-16.09, -11.18, 9.15], [-6.04, -8.05, 9.75], [-6.02, -1.14, 10.35], [-4.02, -4.76, 10.35], [-6.03, -10.43, 11.04], [-4.02, -7.06, 11.63], [-6.03, -3.83, 12.95], [-4.02, -0.46, 13.6], [-6.03, -6.16, 14.19], [-16.09, -9.83, 14.34], [-4.02, -2.9, 14.87], [-16.09, -12.61, 15.45], [-4.02, -5.69, 15.98], [-6.03, -9.36, 16.13], [-6.03, -2.17, 16.72], [-6.03, -11.69, 17.37], [-4.02, -8.46, 18.63], [-6.03, -5.09, 19.28], [-16.09, -10.79, 19.87], [-4.02, -1.57, 20.02], [-6.03, -7.53, 20.56], [-4.02, -4.36, 21.13], [-6.03, -10.32, 21.66], [-6.03, -1.1, 21.81], [-4.02, -6.8, 22.4], [-6.03, -3.43, 23.05], [-4.06, -0.24, 24.33], [-16.2, -9.73, 24.97], [-4.03, -2.55, 25.6], [-6.14, -6.09, 25.82], [-16.08, -12.18, 26.27], [-6.02, -9.08, 26.77], [-6.06, -2.13, 27.37], [-3.95, -5.62, 27.35], [-6.07, -11.49, 28.07], [-3.86, -7.93, 28.6], [-10.11, -7.54, 52.39], [-11.39, -5.39, 53.17], [-12.64, -5.38, 50.81], [-14.18, -7.53, 50.68], [-9.67, -3.24, 48.52], [-11.19, -5.38, 48.56], [-12.67, -5.39, 46.37], [-2.12, -3.24, 46.37], [-9.65, -3.24, 44.19], [-11.17, -5.38, 44.19], [-12.67, -5.39, 42.02], [-2.12, -3.24, 42.02], [-9.65, -3.24, 39.84], [-11.17, -5.38, 39.84], [-12.67, -5.39, 37.67], [-2.12, -3.24, 37.67], [-9.67, -3.25, 35.52], [-11.21, -5.39, 35.45], [-12.58, -5.41, 33.14], [-2.08, -3.26, 33.3], [-10.01, -3.22, 31.64], [-11.24, -5.36, 30.83], [-4.08, -7.54, 52.39], [-5.36, -5.39, 53.17], [-6.6, -5.38, 50.81], [-8.14, -7.53, 50.68], [-3.64, -3.24, 48.52], [-5.16, -5.38, 48.56], [-6.64, -5.39, 46.37], [-8.16, -3.24, 46.37], [-3.62, -3.24, 44.19], [-5.14, -5.38, 44.19], [-6.64, -5.39, 42.02], [-8.16, -3.24, 42.02], [-3.62, -3.24, 39.84], [-5.14, -5.38, 39.84], [-6.64, -5.39, 37.67], [-8.16, -3.24, 37.67], [-3.6, -3.25, 35.48], [-5.14, -5.38, 35.47], [-6.61, -5.38, 33.25], [-8.11, -3.21, 33.4], [-4.07, -3.26, 31.61], [-5.47, -5.32, 30.86], [-16.15, -11.83, 52.39], [-5.36, -9.68, 53.17], [-6.6, -9.68, 50.81], [-8.14, -11.83, 50.68], [-3.64, -7.53, 48.52], [-5.16, -9.68, 48.56], [-6.64, -9.68, 46.37], [-8.16, -7.53, 46.37], [-3.62, -7.53, 44.19], [-5.14, -9.68, 44.19], [-6.64, -9.68, 42.02], [-8.16, -7.53, 42.02], [-3.62, -7.53, 39.84], [-5.14, -9.68, 39.84], [-6.64, -9.68, 37.67], [-8.16, -7.53, 37.67], [-3.59, -7.51, 35.46], [-5.12, -9.67, 35.52], [-6.67, -9.68, 33.39], [-8.16, -7.51, 33.35], [-4.08, -7.5, 31.37], [-5.46, -9.73, 31.08], [-10.11, -11.83, 52.39], [-11.39, -9.68, 53.17], [-12.64, -9.68, 50.81], [-14.18, -11.83, 50.68], [-9.67, -7.53, 48.52], [-11.19, -9.68, 48.56], [-12.67, -9.68, 46.37], [-14.19, -7.53, 46.37], [-9.65, -7.53, 44.19], [-11.17, -9.68, 44.19], [-12.67, -9.68, 42.02], [-14.19, -7.53, 42.02], [-9.65, -7.53, 39.84], [-11.17, -9.68, 39.84], [-12.67, -9.68, 37.67], [-14.19, -7.53, 37.67], [-9.67, -7.51, 35.5], [-11.19, -9.67, 35.49], [-12.67, -9.63, 33.27], [-14.22, -7.5, 33.22], [-9.74, -7.53, 31.24], [-11.26, -9.73, 31.07], [-10.11, -3.24, 52.39], [-11.39, -1.09, 53.17], [-0.57, -1.09, 50.81], [-2.11, -3.24, 50.68], [-15.7, -11.83, 48.52], [-11.19, -1.09, 48.56], [-0.61, -1.09, 46.37], [-8.16, -11.83, 46.37], [-15.69, -11.83, 44.19], [-11.17, -1.09, 44.19], [-0.61, -1.09, 42.02], [-8.16, -11.83, 42.02], [-15.69, -11.83, 39.84], [-11.17, -1.09, 39.84], [-0.61, -1.09, 37.67], [-8.16, -11.83, 37.67], [-15.69, -11.84, 35.5], [-11.18, -1.1, 35.48], [-12.59, -1.12, 33.21], [-8.11, -11.88, 33.42], [-16.1, -11.84, 31.62], [-11.32, -1.11, 30.84], [-4.08, -3.24, 52.39], [-5.36, -1.09, 53.17], [-6.6, -1.09, 50.81], [-8.14, -3.24, 50.68], [-9.67, -11.83, 48.52], [-5.16, -1.09, 48.56], [-6.64, -1.09, 46.37], [-14.19, -11.83, 46.37], [-9.65, -11.83, 44.19], [-5.14, -1.09, 44.19], [-6.64, -1.09, 42.02], [-14.19, -11.83, 42.02], [-9.65, -11.83, 39.84], [-5.14, -1.09, 39.84], [-6.64, -1.09, 37.67], [-14.19, -11.83, 37.67], [-9.69, -11.84, 35.53], [-5.15, -1.11, 35.49], [-6.57, -1.08, 33.23], [-14.15, -11.82, 33.35], [-10.02, -11.91, 31.67], [-5.33, -1.1, 30.87]], "relaxed_positions_A": [[-14.07, -12.17, 7.31], [-12.06, -8.79, 7.86], [-12.05, -1.55, 8.61], [-14.08, -5.15, 8.56], [-12.07, -11.18, 9.15], [-14.08, -8.05, 9.75], [-2.0, -1.14, 10.35], [-12.06, -4.76, 10.35], [-14.07, -10.43, 11.04], [-12.06, -7.06, 11.63], [-2.01, -3.83, 12.95], [-12.06, -0.46, 13.6], [-14.08, -6.16, 14.19], [-12.06, -9.83, 14.34], [-12.06, -2.9, 14.87], [-12.06, -12.61, 15.45], [-12.06, -5.69, 15.98], [-14.08, -9.36, 16.13], [-2.01, -2.17, 16.72], [-14.08, -11.69, 17.37], [-12.06, -8.46, 18.63], [-14.08, -5.09, 19.28], [-12.06, -10.79, 19.87], [-12.06, -1.57, 20.02], [-14.08, -7.53, 20.56], [-12.06, -4.36, 21.13], [-14.08, -10.32, 21.66], [-2.01, -1.1, 21.81], [-12.06, -6.8, 22.4], [-2.01, -3.43, 23.05], [-12.05, -0.25, 24.3], [-11.98, -9.72, 24.96], [-12.07, -2.54, 25.6], [-14.12, -6.22, 25.49], [-12.05, -12.17, 26.23], [-14.0, -8.98, 26.8], [-2.03, -2.04, 27.38], [-12.15, -5.59, 27.24], [-14.08, -11.38, 28.12], [-12.17, -7.89, 28.6], [-10.05, -12.17, 7.31], [-8.04, -8.79, 7.86], [-8.03, -1.55, 8.61], [-10.06, -5.15, 8.56], [-8.04, -11.18, 9.15], [-10.06, -8.05, 9.75], [-10.04, -1.14, 10.35], [-8.04, -4.76, 10.35], [-10.05, -10.43, 11.04], [-8.04, -7.06, 11.63], [-10.05, -3.83, 12.95], [-8.04, -0.46, 13.6], [-10.05, -6.16, 14.19], [-8.04, -9.83, 14.34], [-8.04, -2.9, 14.87], [-8.04, -12.61, 15.45], [-8.04, -5.69, 15.98], [-10.05, -9.36, 16.13], [-10.05, -2.17, 16.72], [-10.05, -11.69, 17.37], [-8.04, -8.46, 18.63], [-10.05, -5.09, 19.28], [-8.04, -10.79, 19.87], [-8.04, -1.57, 20.02], [-10.05, -7.53, 20.56], [-8.04, -4.36, 21.13], [-10.05, -10.32, 21.66], [-10.05, -1.1, 21.81], [-8.04, -6.8, 22.4], [-10.05, -3.43, 23.05], [-8.03, -0.16, 24.31], [-8.04, -9.7, 24.99], [-8.04, -2.52, 25.5], [-9.99, -6.17, 25.71], [-8.05, -12.19, 26.22], [-10.07, -8.97, 26.93], [-10.02, -2.06, 27.34], [-8.11, -5.68, 27.61], [-10.01, -11.45, 28.09], [-8.11, -7.95, 28.97], [-6.03, -12.17, 7.31], [-16.08, -8.79, 7.86], [-4.01, -1.55, 8.61], [-6.04, -5.15, 8.56], [-16.09, -11.18, 9.15], [-6.04, -8.05, 9.75], [-6.02, -1.14, 10.35], [-4.02, -4.76, 10.35], [-6.03, -10.43, 11.04], [-4.02, -7.06, 11.63], [-6.03, -3.83, 12.95], [-4.02, -0.46, 13.6], [-6.03, -6.16, 14.19], [-16.09, -9.83, 14.34], [-4.02, -2.9, 14.87], [-16.09, -12.61, 15.45], [-4.02, -5.69, 15.98], [-6.03, -9.36, 16.13], [-6.03, -2.17, 16.72], [-6.03, -11.69, 17.37], [-4.02, -8.46, 18.63], [-6.03, -5.09, 19.28], [-16.09, -10.79, 19.87], [-4.02, -1.57, 20.02], [-6.03, -7.53, 20.56], [-4.02, -4.36, 21.13], [-6.03, -10.32, 21.66], [-6.03, -1.1, 21.81], [-4.02, -6.8, 22.4], [-6.03, -3.43, 23.05], [-4.04, -0.23, 24.31], [-16.16, -9.74, 24.95], [-4.02, -2.54, 25.57], [-6.14, -6.12, 25.81], [-16.07, -12.19, 26.25], [-6.03, -9.11, 26.73], [-6.05, -2.08, 27.32], [-3.95, -5.65, 27.34], [-6.05, -11.49, 28.04], [-3.87, -7.93, 28.63], [-10.1, -7.53, 52.4], [-11.38, -5.38, 53.18], [-12.62, -5.38, 50.82], [-14.16, -7.53, 50.69], [-9.65, -3.23, 48.53], [-11.18, -5.38, 48.57], [-12.66, -5.38, 46.38], [-2.11, -3.23, 46.38], [-9.64, -3.23, 44.2], [-11.16, -5.38, 44.2], [-12.66, -5.38, 42.03], [-2.11, -3.23, 42.03], [-9.64, -3.23, 39.85], [-11.16, -5.38, 39.85], [-12.66, -5.38, 37.68], [-2.11, -3.23, 37.68], [-9.67, -3.24, 35.54], [-11.2, -5.38, 35.46], [-12.57, -5.4, 33.16], [-2.07, -3.26, 33.31], [-10.01, -3.2, 31.64], [-11.24, -5.35, 30.83], [-4.07, -7.53, 52.4], [-5.34, -5.38, 53.18], [-6.59, -5.38, 50.82], [-8.13, -7.53, 50.69], [-3.62, -3.23, 48.53], [-5.15, -5.38, 48.57], [-6.62, -5.38, 46.38], [-8.14, -3.23, 46.38], [-3.61, -3.23, 44.2], [-5.13, -5.38, 44.2], [-6.62, -5.38, 42.03], [-8.14, -3.23, 42.03], [-3.61, -3.23, 39.85], [-5.13, -5.38, 39.85], [-6.62, -5.38, 37.68], [-8.14, -3.23, 37.68], [-3.59, -3.25, 35.5], [-5.14, -5.38, 35.48], [-6.61, -5.37, 33.27], [-8.11, -3.21, 33.41], [-4.06, -3.25, 31.62], [-5.46, -5.32, 30.87], [-16.13, -11.83, 52.4], [-5.34, -9.68, 53.18], [-6.59, -9.67, 50.82], [-8.13, -11.82, 50.69], [-3.62, -7.53, 48.53], [-5.15, -9.67, 48.57], [-6.62, -9.68, 46.38], [-8.14, -7.53, 46.38], [-3.61, -7.53, 44.2], [-5.13, -9.67, 44.2], [-6.62, -9.68, 42.03], [-8.14, -7.53, 42.03], [-3.61, -7.53, 39.85], [-5.13, -9.67, 39.85], [-6.62, -9.68, 37.68], [-8.14, -7.53, 37.68], [-3.58, -7.5, 35.47], [-5.1, -9.66, 35.53], [-6.65, -9.67, 33.42], [-8.15, -7.51, 33.35], [-4.08, -7.5, 31.43], [-5.46, -9.73, 31.1], [-10.1, -11.83, 52.4], [-11.38, -9.68, 53.18], [-12.62, -9.67, 50.82], [-14.16, -11.82, 50.69], [-9.65, -7.53, 48.53], [-11.18, -9.67, 48.57], [-12.66, -9.68, 46.38], [-14.17, -7.53, 46.38], [-9.64, -7.53, 44.2], [-11.16, -9.67, 44.2], [-12.66, -9.68, 42.03], [-14.17, -7.53, 42.03], [-9.64, -7.53, 39.85], [-11.16, -9.67, 39.85], [-12.66, -9.68, 37.68], [-14.17, -7.53, 37.68], [-9.66, -7.51, 35.51], [-11.18, -9.66, 35.5], [-12.66, -9.63, 33.3], [-14.2, -7.49, 33.24], [-9.75, -7.53, 31.25], [-11.28, -9.72, 31.07], [-10.1, -3.24, 52.4], [-11.38, -1.09, 53.18], [-0.56, -1.08, 50.82], [-2.1, -3.23, 50.69], [-15.69, -11.82, 48.53], [-11.18, -1.08, 48.57], [-0.59, -1.09, 46.38], [-8.14, -11.82, 46.38], [-15.67, -11.82, 44.2], [-11.16, -1.09, 44.2], [-0.59, -1.09, 42.03], [-8.14, -11.82, 42.03], [-15.67, -11.82, 39.85], [-11.16, -1.09, 39.85], [-0.59, -1.09, 37.68], [-8.14, -11.82, 37.68], [-15.68, -11.84, 35.52], [-11.18, -1.1, 35.49], [-12.59, -1.11, 33.24], [-8.1, -11.87, 33.42], [-16.1, -11.84, 31.64], [-11.35, -1.09, 30.86], [-4.07, -3.24, 52.4], [-5.34, -1.09, 53.18], [-6.59, -1.08, 50.82], [-8.13, -3.23, 50.69], [-9.65, -11.82, 48.53], [-5.15, -1.08, 48.57], [-6.62, -1.09, 46.38], [-14.17, -11.82, 46.38], [-9.64, -11.82, 44.2], [-5.13, -1.09, 44.2], [-6.62, -1.09, 42.03], [-14.17, -11.82, 42.03], [-9.64, -11.82, 39.85], [-5.13, -1.09, 39.85], [-6.62, -1.09, 37.68], [-14.17, -11.82, 37.68], [-9.68, -11.83, 35.54], [-5.13, -1.11, 35.5], [-6.57, -1.08, 33.27], [-14.14, -11.82, 33.36], [-10.02, -11.91, 31.68], [-5.36, -1.1, 30.89]], "largest_force_eV_per_A": 0.043}, "notes_on_the_results": {"warnings": ["The gap is broken only by edges that were corrected afterwards, with no charge allowed to follow."]}, "run_times": ["structure search with the learned potential PET-MAD and D3 (252 atoms): 453 s on 16 vCPUs (AMD EPYC).", "r²SCAN+rVV10 potentials and edges of a bulk crystal in our DFT code, 2 runs (2 to 10 atoms): 4 to 6 s each on 16 vCPUs (AMD EPYC).", "HSE06 band edges of a bulk crystal in our DFT code, 2 runs (2 to 10 atoms): 8 to 19 s each on 16 vCPUs (AMD EPYC).", "r²SCAN+rVV10 relaxation of a slab in our DFT code (252 atoms): 579 s on 60 vCPUs (Intel Xeon).", "r²SCAN+rVV10 single point of a slab in our DFT code (252 atoms): 341 s on 60 vCPUs (Intel Xeon).", "r²SCAN+rVV10 relaxation of a slab in our DFT code, 2 runs (120 to 132 atoms): 124 to 401 s each on 16 vCPUs (AMD EPYC).", "r²SCAN+rVV10 single point of a slab in our DFT code, 2 runs (120 to 132 atoms): 104 to 153 s each on 16 vCPUs (AMD EPYC).", "r²SCAN+rVV10 relaxation of a slab in our DFT code, with no result as it stopped with an error, 2 runs: 327 to 360 s each on 16 vCPUs (AMD EPYC).", "r²SCAN+rVV10 single point of a slab in our DFT code, with no result as it stopped with an error, 2 runs: 416 to 439 s each on 16 vCPUs (AMD EPYC)."]}